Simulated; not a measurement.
{"material": "Cmcm BaPdS₂(010) on Fd-3m Si(111)", "family": "junctions of semiconductors and insulators", "design": {"substrate": "Si", "film": "BaPdS2", "fit": 1}, "method": "One abrupt interface between two stoichiometric slabs in vacuum, at 0 K, with the film strained to the substrate. Indices are on the axes of each space group's standard setting. Each crystal was relaxed beforehand in r²SCAN+rVV10 in VASP. The learned potential PET-MAD ranked its faces and endings, and with D3 chose the arrangement, and but for magnetic metals and some other magnets set the film's thinning and inner displacements and each slab's far face, which DFT holds as they are. r²SCAN+rVV10 in our DFT code (PAW, 480 eV, dipole correction) relaxed up to 6 Å on each side of the interface, and the same atoms of each slab alone, for up to three pairs of endings. The values are those of the pair with the highest work of separation less the cost of its two cuts, which is the potential's less what the bare slabs gain in DFT. A bare slab of diamond, Si, Ge or SiC is then run again, as a single point, from parallel and opposed spins on its atoms that lack a fourth neighbour. If that lowers it by over 0.02 J/m², the joined cell is run from the same start. A cell that spin lowers by over 0.005 J/m², and leaves with a force of over 0.3 eV/Å, is relaxed again with it, and each cell's lowest state counts. That is done for the first pair of endings, and for any other that trails it by less than the first's bare slabs gain plus 0.15 J/m², and their ranking then counts each joined cell's gain too. Band edges are those of the unstrained bulk crystals in HSE06, plus any spin–orbit shift, lined up by the atoms' potentials in each slab's middle, and followed to the interface along any field there. The spin–orbit shifts of BaPdS₂ are from r²SCAN in VASP.", "check_against_measurements": {"summary": "The valence offsets were compared with published measurements on 103 pairs, whatever face was measured, and the conduction offsets on 40, many of them derived from measured gaps. They were 0.91 and 0.93 eV off (root mean square). Half of the valence offsets were within 0.38 eV, but 19 missed by over 1 eV, and the worst by 3.9 eV. Sorted afterwards, those with a face that is said to be made neutral by a partly filled plane, or with a warning of a field, did no better than predicting no change, and those with a gap of over 6 eV were about 1.2 eV off. The work and the dipole are unchecked. About a fifth of the library was added after this comparison: most of its magnets, ordered alloys and semimetals, every crystal of over 24 atoms, and those with Pr, Nd or a noble gas.", "properties": {"valence offset": {"bar": "missed, with a mean error in a change of 0.92 eV, against a bar of 0.35 and 1.76 for predicting no change", "least_change_taken_as_resolved": "0.95 eV"}, "conduction offset": {"bar": "missed, with a mean error in a change of 0.70 eV, against a bar of 0.35 and 1.42 for predicting no change", "least_change_taken_as_resolved": "0.95 eV"}}}, "known_limit": "Our DFT code often warns that a k-mesh, which is shifted off Γ, lacks the crystal's symmetry. For 107 bulk crystals with that warning, the HSE06 gaps were within 0.1 eV of VASP's. Its effect on the slabs is untested.", "warnings": ["Nothing tests how far the two crystals would react in time, or whether this interface could be grown. Other faces, endings or oxygen contents can give very different values."], "caution": "Some of these results are doubtful; see the notes after them.", "substrate": {"formula": "Si", "space_group": "Fd-3m", "lattice_lengths_A": [5.431, 5.431, 5.431], "face": "(111)", "cells_in_the_ending": 1, "outer_planes_before_relaxing": "Si, Si at 0.8 Å", "hse06_gap_eV": 1.12, "r2scan_rvv10_gap_without_spin_orbit_coupling_eV": 0.72, "spin_orbit_coupling_included": false, "bare_ionisation_energy_eV": 5.18, "bare_electron_affinity_eV": 4.06}, "film": {"formula": "BaPdS2", "space_group": "Cmcm", "lattice_lengths_A": [6.777, 10.667, 5.605], "face": "(010)", "cells_in_the_ending": 1, "outer_planes_before_relaxing": "Ba, S₂ at 0.6 Å, Pd₂ at 1.6 Å, S₂ at 2.6 Å", "on_the_relaxed_bare_face": "each element's outermost atom lies at a depth of 0.0 Å for Ba, 0.4 Å for S and 1.4 Å for Pd", "note": "The lattice lengths are the unstrained crystal's, and the bare levels the strained film's.", "hse06_gap_eV": 1.2, "r2scan_rvv10_gap_without_spin_orbit_coupling_eV": 0.33, "spin_orbit_coupling_included": true, "bare_ionisation_energy_eV": 4.06, "bare_electron_affinity_eV": 2.85}, "fit": "2 cells of BaPdS₂(010) on 6 of Si(111), with [100] along [1-21], in 76.6 Å² and 182 atoms; the film is strained by +2.8% and −1.8% in the plane and +0.0% along its normal", "values": {"valence_offset_eV": -0.38, "conduction_offset_eV": -0.29, "work_of_separation_J_per_m2": 1.11, "shortest_distance_across_A": 2.22, "interface_dipole_eV": -1.5, "alignment": "staggered (type II), with the lower conduction edge in BaPdS₂ and the higher valence edge in Si"}, "standard_errors": {}, "definitions": {"valence_offset_eV": "The film's valence edge less the substrate's.", "conduction_offset_eV": "The film's conduction edge less the substrate's.", "work_of_separation_J_per_m2": "The energy to part the interface into two relaxed slabs, with the film still strained.", "shortest_distance_across_A": "The shortest distance between an atom of the substrate and one of the film.", "interface_dipole_eV": "How far joining raises the film's levels against the substrate's, from where a common vacuum level puts them."}, "search": ["the learned potential PET-MAD, with D3's dispersion, relaxed 32 placings, and has a work of separation of 1.10 J/m² for this one", "Si ends, before relaxing and in one cell of its face, in Si, Si at 0.8 Å", "BaPdS₂ ends, before relaxing and in one cell of its face, in Ba, S₂ at 0.6 Å, Pd₂ at 1.6 Å, S₂ at 2.6 Å", "the far face of Si, away from the interface, is capped with hydrogen, which the count of atoms includes"], "other_endings": [], "bonding": "shortest distance across 2.22 Å (S–Si, the film's atom first); contacts within 1.17 times their covalent radii and 0.7 Å of both atoms' shortest: S–Si 5.2 per nm² at 2.22–2.25 Å, Ba–Si 6.5 per nm² at 3.07–3.69 Å", "structure": {"cell_A": [[0.0, 6.652, 0.0], [-11.521, 0.0, 0.0], [0.0, 0.0, 64.0]], "symbols": "Si Si Si Si Si Si Si Si Si Si Si Si Si Si Si Si H Si Si Si Si Si Si Si Si Si Si Si Si Si Si Si Si H Si Si Si Si Si Si Si Si Si Si Si Si Si Si Si Si H Si Si Si Si Si Si Si Si Si Si Si Si Si Si Si Si H Si Si Si Si Si Si Si Si Si Si Si Si Si Si Si Si H Si Si Si Si Si Si Si Si Si Si Si Si Si Si Si Si H Ba S S Pd Pd S S Ba Ba S S Pd Pd S S Ba Ba S S Pd Pd S S Ba Ba S S Pd Pd S S Ba Ba S S Pd Pd S S Ba Ba S S Pd Pd S S Ba Ba S S Pd Pd S S Ba Ba S S Pd Pd S S Ba Ba S S Pd Pd S S Ba Ba S S Pd Pd S S Ba", "substrate_atoms": 102, "positions_from_the_learned_potential_A": [[-7.67, 0.0, 8.22], [-5.75, 1.11, 8.97], [-5.75, 1.11, 11.32], [-7.67, 2.22, 12.1], [-7.68, 2.22, 14.45], [-7.68, -0.0, 15.23], [-7.68, -0.0, 17.58], [-5.76, 1.11, 18.37], [-5.76, 1.11, 20.72], [-7.68, 2.22, 21.5], [-7.68, 2.22, 23.85], [-7.68, -0.0, 24.64], [-7.67, 6.65, 26.99], [-5.77, 1.13, 27.81], [-5.77, 1.11, 30.19], [-7.79, 2.28, 30.95], [-7.67, 0.01, 6.72], [-9.59, 3.33, 8.22], [-7.67, 4.44, 8.97], [-7.67, 4.44, 11.32], [-9.59, 5.55, 12.1], [-9.6, 5.54, 14.45], [-9.6, 3.33, 15.23], [-9.6, 3.33, 17.58], [-7.68, 4.43, 18.37], [-7.68, 4.43, 20.72], [-9.6, 5.54, 21.5], [-9.6, 5.54, 23.85], [-9.6, 3.33, 24.64], [-9.64, 3.32, 27.0], [-7.7, 4.42, 27.71], [-7.66, 4.43, 30.03], [-9.47, 5.54, 31.0], [-9.59, 3.33, 6.72], [-3.83, 0.0, 8.22], [-1.91, 1.11, 8.97], [-1.91, 1.11, 11.32], [-3.83, 2.22, 12.1], [-3.84, 2.22, 14.45], [-3.84, -0.0, 15.23], [-3.84, -0.0, 17.58], [-1.92, 1.11, 18.37], [-1.92, 1.11, 20.72], [-3.84, 2.22, 21.5], [-3.84, 2.22, 23.85], [-3.84, -0.0, 24.64], [-3.87, 6.65, 26.99], [-1.94, 1.08, 27.74], [-1.95, 1.09, 30.09], [-3.76, 2.28, 30.95], [-3.83, 0.01, 6.72], [-5.75, 3.33, 8.22], [-3.83, 4.44, 8.97], [-3.83, 4.44, 11.32], [-5.75, 5.55, 12.1], [-5.76, 5.54, 14.45], [-5.76, 3.33, 15.23], [-5.76, 3.33, 17.58], [-3.84, 4.43, 18.37], [-3.84, 4.43, 20.72], [-5.76, 5.54, 21.5], [-5.76, 5.54, 23.85], [-5.76, 3.33, 24.64], [-5.77, 3.32, 26.97], [-3.83, 4.41, 27.71], [-3.89, 4.43, 30.03], [-5.77, 5.46, 30.86], [-5.75, 3.33, 6.72], [-11.51, 0.0, 8.22], [-9.59, 1.11, 8.97], [-9.59, 1.11, 11.32], [-11.51, 2.22, 12.1], [-0.0, 2.22, 14.45], [-11.52, -0.0, 15.23], [-11.52, -0.0, 17.58], [-9.6, 1.11, 18.37], [-9.6, 1.11, 20.72], [0.0, 2.22, 21.5], [0.0, 2.22, 23.85], [-11.52, -0.0, 24.64], [-0.01, 6.65, 26.98], [-9.6, 1.08, 27.74], [-9.6, 1.09, 30.09], [-0.01, 2.27, 30.57], [-11.51, 0.01, 6.72], [-1.91, 3.33, 8.22], [-11.51, 4.44, 8.97], [-11.51, 4.44, 11.32], [-1.91, 5.55, 12.1], [-1.92, 5.54, 14.45], [-1.92, 3.33, 15.23], [-1.92, 3.33, 17.58], [-0.0, 4.43, 18.37], [-0.0, 4.43, 20.72], [-1.92, 5.54, 21.5], [-1.92, 5.54, 23.85], [-1.92, 3.33, 24.64], [-1.89, 3.32, 27.0], [-0.01, 4.48, 27.87], [-0.01, 4.53, 30.29], [-2.08, 5.54, 31.0], [-1.91, 3.33, 6.72], [-8.66, 0.69, 57.28], [-0.02, 5.6, 56.91], [-0.02, 2.42, 56.9], [-10.1, 4.01, 55.87], [-7.22, 4.01, 55.87], [-8.66, 2.41, 54.83], [-8.66, 5.61, 54.83], [-0.02, 0.68, 54.23], [-8.66, 4.0, 52.12], [-0.02, 2.27, 51.52], [-0.02, 5.74, 51.52], [-10.1, 0.68, 50.51], [-7.22, 0.68, 50.51], [-8.66, 5.74, 49.5], [-8.66, 2.27, 49.5], [-0.02, 4.0, 48.9], [-8.66, 0.68, 46.79], [-0.02, 5.59, 46.19], [-0.02, 2.41, 46.19], [-10.1, 4.01, 45.18], [-7.22, 4.0, 45.17], [-8.66, 2.41, 44.17], [-8.66, 5.6, 44.17], [-0.02, 0.68, 43.56], [-8.66, 4.0, 41.46], [-0.02, 2.27, 40.85], [-0.02, 5.74, 40.85], [-10.1, 0.68, 39.85], [-7.22, 0.68, 39.84], [-8.66, 5.74, 38.84], [-8.66, 2.27, 38.84], [-0.02, 4.0, 38.23], [-8.67, 0.68, 36.19], [-0.01, 5.56, 35.57], [-0.01, 2.4, 35.5], [-10.1, 3.97, 34.34], [-7.2, 4.04, 34.32], [-8.42, 2.38, 33.08], [-8.85, 5.62, 33.14], [-0.01, 0.6, 33.18], [-2.9, 0.69, 57.28], [-5.78, 5.6, 56.91], [-5.78, 2.42, 56.9], [-4.34, 4.01, 55.87], [-1.45, 4.01, 55.87], [-2.9, 2.41, 54.83], [-2.9, 5.61, 54.83], [-5.78, 0.68, 54.23], [-2.9, 4.0, 52.12], [-5.78, 2.27, 51.52], [-5.78, 5.74, 51.52], [-4.34, 0.68, 50.51], [-1.46, 0.68, 50.51], [-2.9, 5.74, 49.5], [-2.9, 2.27, 49.5], [-5.78, 4.0, 48.9], [-2.9, 0.68, 46.79], [-5.78, 5.59, 46.19], [-5.78, 2.41, 46.19], [-4.34, 4.01, 45.18], [-1.46, 4.0, 45.17], [-2.9, 2.41, 44.17], [-2.9, 5.6, 44.17], [-5.78, 0.68, 43.56], [-2.9, 4.0, 41.46], [-5.78, 2.27, 40.85], [-5.78, 5.74, 40.85], [-4.34, 0.68, 39.85], [-1.46, 0.68, 39.84], [-2.9, 5.74, 38.84], [-2.9, 2.27, 38.84], [-5.78, 4.0, 38.23], [-2.88, 0.68, 36.19], [-5.77, 5.57, 35.56], [-5.77, 2.48, 35.6], [-4.34, 4.04, 34.32], [-1.45, 3.97, 34.34], [-3.13, 2.38, 33.09], [-2.7, 5.62, 33.14], [-5.78, 0.71, 33.3]], "relaxed_positions_A": [[-7.67, 0.0, 8.22], [-5.75, 1.11, 8.97], [-5.75, 1.11, 11.32], [-7.67, 2.22, 12.1], [-7.68, 2.22, 14.45], [-7.68, 0.0, 15.23], [-7.68, 0.0, 17.58], [-5.76, 1.11, 18.37], [-5.76, 1.11, 20.72], [-7.68, 2.22, 21.5], [-7.68, 2.22, 23.85], [-7.68, 0.0, 24.64], [-7.66, 6.64, 26.99], [-5.76, 1.13, 27.83], [-5.77, 1.08, 30.21], [-7.78, 2.3, 30.95], [-7.67, 0.01, 6.72], [-9.59, 3.33, 8.22], [-7.67, 4.44, 8.97], [-7.67, 4.44, 11.32], [-9.59, 5.55, 12.1], [-9.6, 5.54, 14.45], [-9.6, 3.33, 15.23], [-9.6, 3.33, 17.58], [-7.68, 4.43, 18.37], [-7.68, 4.43, 20.72], [-9.6, 5.54, 21.5], [-9.6, 5.54, 23.85], [-9.6, 3.33, 24.64], [-9.64, 3.32, 27.01], [-7.7, 4.41, 27.72], [-7.63, 4.45, 30.04], [-9.45, 5.54, 31.01], [-9.59, 3.33, 6.72], [-3.83, 0.0, 8.22], [-1.91, 1.11, 8.97], [-1.91, 1.11, 11.32], [-3.83, 2.22, 12.1], [-3.84, 2.22, 14.45], [-3.84, 0.0, 15.23], [-3.84, 0.0, 17.58], [-1.92, 1.11, 18.37], [-1.92, 1.11, 20.72], [-3.84, 2.22, 21.5], [-3.84, 2.22, 23.85], [-3.84, 0.0, 24.64], [-3.87, 6.64, 26.99], [-1.94, 1.08, 27.75], [-1.95, 1.1, 30.1], [-3.75, 2.3, 30.95], [-3.83, 0.01, 6.72], [-5.75, 3.33, 8.22], [-3.83, 4.44, 8.97], [-3.83, 4.44, 11.32], [-5.75, 5.55, 12.1], [-5.76, 5.54, 14.45], [-5.76, 3.33, 15.23], [-5.76, 3.33, 17.58], [-3.84, 4.43, 18.37], [-3.84, 4.43, 20.72], [-5.76, 5.54, 21.5], [-5.76, 5.54, 23.85], [-5.76, 3.33, 24.64], [-5.76, 3.32, 26.98], [-3.83, 4.41, 27.72], [-3.91, 4.45, 30.04], [-5.77, 5.44, 30.98], [-5.75, 3.33, 6.72], [-11.51, 0.0, 8.22], [-9.59, 1.11, 8.97], [-9.59, 1.11, 11.32], [-11.51, 2.22, 12.1], [0.0, 2.22, 14.45], [-11.52, 0.0, 15.23], [-11.52, 0.0, 17.58], [-9.6, 1.11, 18.37], [-9.6, 1.11, 20.72], [0.0, 2.22, 21.5], [0.0, 2.22, 23.85], [-11.52, 0.0, 24.64], [-0.0, 6.64, 26.98], [-9.59, 1.08, 27.75], [-9.59, 1.1, 30.1], [-0.01, 2.28, 30.56], [-11.51, 0.01, 6.72], [-1.91, 3.33, 8.22], [-11.51, 4.44, 8.97], [-11.51, 4.44, 11.32], [-1.91, 5.55, 12.1], [-1.92, 5.54, 14.45], [-1.92, 3.33, 15.23], [-1.92, 3.33, 17.58], [0.0, 4.43, 18.37], [0.0, 4.43, 20.72], [-1.92, 5.54, 21.5], [-1.92, 5.54, 23.85], [-1.92, 3.33, 24.64], [-1.89, 3.32, 27.01], [-0.0, 4.47, 27.88], [-0.01, 4.55, 30.3], [-2.08, 5.54, 31.01], [-1.91, 3.33, 6.72], [-8.66, 0.71, 57.28], [-0.01, 5.62, 56.91], [-0.01, 2.45, 56.91], [-10.1, 4.04, 55.88], [-7.21, 4.04, 55.87], [-8.65, 2.44, 54.83], [-8.65, 5.64, 54.84], [-0.01, 0.71, 54.24], [-8.65, 4.03, 52.13], [-0.01, 2.3, 51.52], [-0.01, 5.77, 51.52], [-10.09, 0.71, 50.52], [-7.21, 0.71, 50.51], [-8.65, 5.77, 49.51], [-8.65, 2.3, 49.51], [-0.01, 4.03, 48.9], [-8.65, 0.71, 46.8], [-0.01, 5.62, 46.19], [-0.01, 2.44, 46.19], [-10.09, 4.03, 45.19], [-7.21, 4.03, 45.18], [-8.65, 2.44, 44.17], [-8.65, 5.62, 44.17], [-0.01, 0.71, 43.57], [-8.65, 4.03, 41.46], [-0.01, 2.3, 40.86], [-0.01, 5.77, 40.86], [-10.09, 0.71, 39.85], [-7.21, 0.71, 39.85], [-8.65, 5.77, 38.84], [-8.65, 2.3, 38.84], [-0.01, 4.03, 38.24], [-8.67, 0.71, 36.15], [-0.01, 5.57, 35.6], [-0.01, 2.42, 35.55], [-10.11, 4.0, 34.37], [-7.19, 4.03, 34.32], [-8.46, 2.4, 33.1], [-8.85, 5.64, 33.14], [-0.01, 0.63, 33.2], [-2.9, 0.71, 57.28], [-5.77, 5.62, 56.91], [-5.77, 2.45, 56.91], [-4.33, 4.04, 55.88], [-1.45, 4.04, 55.87], [-2.89, 2.44, 54.83], [-2.89, 5.64, 54.84], [-5.77, 0.71, 54.24], [-2.89, 4.03, 52.13], [-5.77, 2.3, 51.52], [-5.77, 5.77, 51.52], [-4.33, 0.71, 50.52], [-1.45, 0.71, 50.51], [-2.89, 5.77, 49.51], [-2.89, 2.3, 49.51], [-5.77, 4.03, 48.9], [-2.89, 0.71, 46.8], [-5.77, 5.62, 46.19], [-5.77, 2.44, 46.19], [-4.33, 4.03, 45.19], [-1.45, 4.03, 45.18], [-2.89, 2.44, 44.17], [-2.89, 5.62, 44.17], [-5.77, 0.71, 43.57], [-2.89, 4.03, 41.46], [-5.77, 2.3, 40.86], [-5.77, 5.77, 40.86], [-4.33, 0.71, 39.85], [-1.45, 0.71, 39.85], [-2.89, 5.77, 38.84], [-2.89, 2.3, 38.84], [-5.77, 4.03, 38.24], [-2.87, 0.71, 36.15], [-5.77, 5.57, 35.56], [-5.77, 2.5, 35.65], [-4.35, 4.03, 34.32], [-1.43, 3.99, 34.37], [-3.08, 2.4, 33.1], [-2.69, 5.64, 33.14], [-5.77, 0.78, 33.32]], "largest_force_eV_per_A": 0.187}, "spins_of_the_dangling_bonds": ["from a start with opposed spins, and in our DFT code's spheres, the 6 atoms with dangling bonds on Si's joining face keep 0.23 µB, of both signs, when it's bare, and 0.00 to 0.19 µB in the joined cell", "spin on the dangling bonds of its joining face lowers Si's bare slab by 0.21 J/m², once it's relaxed again", "starting the dangling bonds with spin lowers the joined cell by 0.03 J/m²"], "notes_on_the_results": {"warnings": ["Alone, the slab of Si isn't fully reconstructed, and only its spins keep states out of the depths of its gap. Its bare levels, the dipole and the work may therefore be far from a real surface's, and so may the line-up where the crystals hardly bond.", "The joined cell has next to no gap in r²SCAN, so the offsets depend on how the states there are filled.", "The dangling bonds' spins were started only in the collinear ways that the method names, on structures that were found without them. r²SCAN often favours magnetism too much, and the real face may have none."]}, "run_times": ["structure search with the learned potential PET-MAD and D3 (182 atoms): 353 s on 16 vCPUs (AMD EPYC).", "r²SCAN+rVV10 potentials and edges of a bulk crystal in our DFT code, 2 runs (2 to 8 atoms): 5 to 9 s each on 16 vCPUs (Intel Xeon).", "HSE06 band edges of a bulk crystal in our DFT code, 2 runs (2 to 8 atoms): 6 to 12 s each on 16 vCPUs (AMD EPYC, Intel Xeon).", "r²SCAN+rVV10 relaxation of a slab in our DFT code, 3 runs (80 to 182 atoms): 102 to 858 s each on 16 vCPUs (AMD EPYC).", "r²SCAN+rVV10 single point of a slab in our DFT code, 3 runs (80 to 182 atoms): 48 to 219 s each on 16 vCPUs (AMD EPYC, Intel Xeon).", "r²SCAN+rVV10 single point of a slab, from further starts of its spins, in our DFT code, 4 runs (102 to 182 atoms): 53 to 459 s each on 16 vCPUs (AMD EPYC, Intel Xeon).", "r²SCAN+rVV10 relaxation of a slab, from further starts of its spins, in our DFT code (102 atoms): 217 s on 16 vCPUs (AMD EPYC).", "HSE06 band edges of Si, at listed points and over the zone, in our DFT code (2 atoms): 7 s on 16 vCPUs (AMD EPYC).", "HSE06 band edges of BaPdS₂, at listed points and over the zone, in our DFT code (8 atoms): 16 s on 16 vCPUs (AMD EPYC)."]}